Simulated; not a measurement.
{"material": "P-3m1 SrMg₂N₂(0001) on R-3m B₆As(0001)", "family": "junctions of semiconductors and insulators", "design": {"substrate": "B6As", "film": "SrMg2N2", "fit": 1}, "method": "One abrupt interface between two stoichiometric slabs in vacuum, at 0 K, with the film strained to the substrate. Indices are on the axes of each space group's standard setting. Each crystal was relaxed beforehand in r²SCAN+rVV10 in VASP. The learned potential PET-MAD ranked its faces and endings, and with D3 chose the arrangement, and but for magnetic metals and some other magnets set the film's thinning and inner displacements and each slab's far face, which DFT holds as they are. r²SCAN+rVV10 in our DFT code (PAW, 480 eV, dipole correction) relaxed up to 6 Å on each side of the interface, and the same atoms of each slab alone, for up to three pairs of endings. The values are those of the pair with the highest work of separation less the cost of its two cuts, which is the potential's less what the bare slabs gain in DFT. Band edges are those of the unstrained bulk crystals in HSE06, plus any spin–orbit shift from r²SCAN in VASP, lined up by the atoms' potentials in each slab's middle, and followed to the interface along any field there.", "check_against_measurements": {"summary": "The valence offsets were compared with published measurements on 103 pairs, whatever face was measured, and the conduction offsets on 40, many of them derived from measured gaps. They were 0.91 and 0.93 eV off (root mean square). Half of the valence offsets were within 0.38 eV, but 19 missed by over 1 eV, and the worst by 3.9 eV. Sorted afterwards, those with a face that is said to be made neutral by a partly filled plane, or with a warning of a field, did no better than predicting no change, and those with a gap of over 6 eV were about 1.2 eV off. The work and the dipole are unchecked. About a fifth of the library was added after this comparison: most of its magnets, ordered alloys and semimetals, every crystal of over 24 atoms, and those with Pr, Nd or a noble gas.", "properties": {"valence offset": {"bar": "missed, with a mean error in a change of 0.92 eV, against a bar of 0.35 and 1.76 for predicting no change", "least_change_taken_as_resolved": "0.95 eV"}, "conduction offset": {"bar": "missed, with a mean error in a change of 0.70 eV, against a bar of 0.35 and 1.42 for predicting no change", "least_change_taken_as_resolved": "0.95 eV"}}}, "warnings": ["Nothing tests how far the two crystals would react in time, or whether this interface could be grown. Other faces, endings or oxygen contents can give very different values."], "caution": "Some of these results are doubtful; see the notes after them.", "substrate": {"formula": "B6As", "space_group": "R-3m", "lattice_lengths_A": [6.13, 6.13, 11.879], "face": "(0001)", "cells_in_the_ending": 1, "outer_planes_before_relaxing": "B₃, As at 0.6 Å, B₃ at 1.1 Å, B₃ at 1.7 Å", "on_the_relaxed_bare_face": "each element's outermost atom lies at a depth of 0.0 Å for B and 0.1 Å for As", "hse06_gap_eV": 3.39, "r2scan_rvv10_gap_without_spin_orbit_coupling_eV": 2.84, "spin_orbit_coupling_included": true, "bare_ionisation_energy_eV": 6.98, "bare_electron_affinity_eV": 3.59}, "film": {"formula": "SrMg2N2", "space_group": "P-3m1", "lattice_lengths_A": [3.603, 3.603, 6.334], "face": "(0001)", "cells_in_the_ending": 1, "outer_planes_before_relaxing": "Mg, N at 0.6 Å, Sr at 2.3 Å", "on_the_relaxed_bare_face": "each element's outermost atom lies at a depth of 0.0 Å for Mg, 0.6 Å for N and 2.4 Å for Sr", "note": "The lattice lengths are the unstrained crystal's, and the bare levels the strained film's.", "hse06_gap_eV": 2.95, "r2scan_rvv10_gap_without_spin_orbit_coupling_eV": 2.42, "spin_orbit_coupling_included": true, "bare_ionisation_energy_eV": 3.77, "bare_electron_affinity_eV": 0.83}, "fit": "3 cells of SrMg₂N₂(0001) on 1 of B₆As(0001), with [01-10] along [11-20], in 32.5 Å² and 115 atoms; the film is strained by −1.8% and −1.8% in the plane and +1.1% along its normal", "values": {"valence_offset_eV": 0.5, "conduction_offset_eV": 0.05, "work_of_separation_J_per_m2": 2.49, "shortest_distance_across_A": 1.36, "interface_dipole_eV": -2.7, "alignment": "between types I and II, as the two conduction edges are nearly level"}, "standard_errors": {}, "definitions": {"valence_offset_eV": "The film's valence edge less the substrate's.", "conduction_offset_eV": "The film's conduction edge less the substrate's.", "work_of_separation_J_per_m2": "The energy to part the interface into two relaxed slabs, with the film still strained.", "shortest_distance_across_A": "The shortest distance between an atom of the substrate and one of the film.", "interface_dipole_eV": "How far joining raises the film's levels against the substrate's, from where a common vacuum level puts them."}, "search": ["the learned potential PET-MAD, with D3's dispersion, relaxed 32 placings, and has a work of separation of 2.79 J/m² for this one", "B₆As ends, before relaxing and in one cell of its face, in B₃, As at 0.6 Å, B₃ at 1.1 Å, B₃ at 1.7 Å", "SrMg₂N₂ ends, before relaxing and in one cell of its face, in Mg, N at 0.6 Å, Sr at 2.3 Å"], "other_endings": [], "bonding": "shortest distance across 1.36 Å (N–B, the film's atom first); contacts within 1.17 times their covalent radii and 0.7 Å of both atoms' shortest: N–B 3.1 per nm² at 1.36 Å, Mg–B 6.1 per nm² at 2.44–2.45 Å, Mg–As 6.1 per nm² at 2.63–3.04 Å", "structure": {"cell_A": [[6.13, 0.0, 0.0], [-3.065, 5.309, 0.0], [0.0, 0.0, 51.2]], "symbols": "B B B As B B B B B B As B B B B B B As B B B B B B As B B B B B B As B B B B B B As B B B B B B As B B B B B B As B B B B B B As B B B B B B As B B B Mg N Sr N Mg Mg N Sr N Mg Mg N Sr N Mg Mg N Sr N Mg Mg N Sr N Mg Mg N Sr N Mg Mg N Sr N Mg Mg N Sr N Mg Mg N Sr N Mg", "substrate_atoms": 70, "positions_from_the_learned_potential_A": [[-0.0, 0.93, 6.59], [2.26, 4.85, 6.59], [-2.26, 4.85, 6.59], [3.06, 1.77, 6.63], [3.07, 3.6, 7.48], [1.48, 0.86, 7.48], [4.65, 0.85, 7.49], [-0.0, 1.64, 8.14], [1.65, 4.49, 8.14], [-1.65, 4.49, 8.14], [0.0, 3.54, 8.63], [3.07, 4.2, 9.19], [0.96, 0.55, 9.2], [5.17, 0.55, 9.2], [3.06, 2.87, 10.35], [2.11, 1.22, 10.35], [4.02, 1.22, 10.35], [0.0, 3.54, 11.01], [3.06, 0.17, 11.42], [4.45, 2.57, 11.42], [1.68, 2.57, 11.42], [3.06, 3.37, 12.09], [1.68, 0.97, 12.09], [4.45, 0.97, 12.09], [0.0, 0.0, 12.54], [3.06, 0.67, 13.16], [4.01, 2.32, 13.16], [2.12, 2.32, 13.16], [0.0, 4.64, 14.31], [-0.95, 2.99, 14.31], [0.95, 2.99, 14.31], [0.0, 0.0, 14.93], [0.0, 1.94, 15.38], [1.38, 4.34, 15.38], [-1.38, 4.34, 15.38], [0.0, 5.14, 16.05], [-1.38, 2.74, 16.05], [1.38, 2.74, 16.05], [3.06, 1.77, 16.5], [0.0, 2.44, 17.12], [0.95, 4.09, 17.12], [-0.95, 4.09, 17.12], [0.0, 1.1, 18.27], [2.12, 4.76, 18.27], [-2.12, 4.76, 18.27], [3.06, 1.77, 18.89], [3.06, 3.71, 19.34], [1.38, 0.8, 19.34], [4.75, 0.8, 19.34], [0.0, 1.6, 20.01], [1.68, 4.51, 20.01], [-1.68, 4.51, 20.01], [0.0, 3.53, 20.44], [3.07, 4.22, 21.07], [0.95, 0.56, 21.07], [5.18, 0.55, 21.09], [3.07, 2.89, 22.21], [2.13, 1.23, 22.2], [4.01, 1.23, 22.24], [-0.01, 3.44, 22.84], [3.06, 0.07, 23.22], [4.39, 2.57, 23.33], [1.74, 2.57, 23.32], [3.06, 3.5, 23.9], [1.69, 0.93, 23.88], [4.38, 0.95, 23.95], [-0.01, 0.1, 24.54], [3.04, 0.43, 24.89], [2.86, 2.11, 24.85], [2.55, 1.19, 26.29], [2.16, 1.14, 44.61], [0.11, 4.68, 44.01], [4.21, 1.15, 42.24], [2.16, 1.14, 40.42], [0.11, 4.68, 39.87], [2.16, 1.14, 38.19], [0.11, 4.68, 37.62], [4.2, 1.14, 35.83], [2.16, 1.14, 34.03], [0.11, 4.68, 33.47], [2.16, 1.15, 31.8], [0.11, 4.68, 31.23], [4.17, 1.17, 29.39], [2.1, 1.07, 27.58], [0.3, 4.42, 26.93], [-0.91, 2.91, 44.61], [0.11, 1.14, 44.01], [1.14, 2.92, 42.24], [-0.91, 2.91, 40.42], [0.11, 1.14, 39.87], [-0.91, 2.91, 38.19], [0.11, 1.14, 37.62], [1.14, 2.91, 35.83], [-0.91, 2.91, 34.03], [0.11, 1.14, 33.47], [-0.9, 2.91, 31.78], [0.12, 1.14, 31.23], [1.17, 2.89, 29.42], [-0.89, 2.92, 27.68], [-0.11, 1.11, 26.97], [2.16, 4.68, 44.61], [3.18, 2.91, 44.01], [-1.92, 4.69, 42.24], [2.16, 4.68, 40.42], [3.18, 2.91, 39.87], [2.16, 4.68, 38.19], [3.18, 2.91, 37.62], [-1.93, 4.68, 35.83], [2.16, 4.68, 34.03], [3.18, 2.91, 33.47], [2.15, 4.69, 31.77], [3.18, 2.91, 31.23], [-1.91, 4.68, 29.46], [2.15, 4.69, 27.91], [3.41, 3.45, 26.78]], "relaxed_positions_A": [[-0.0, 0.93, 6.59], [2.26, 4.85, 6.59], [-2.26, 4.85, 6.59], [3.06, 1.77, 6.63], [3.07, 3.6, 7.48], [1.48, 0.86, 7.48], [4.65, 0.85, 7.49], [-0.0, 1.64, 8.14], [1.65, 4.49, 8.14], [-1.65, 4.49, 8.14], [0.0, 3.54, 8.63], [3.07, 4.2, 9.19], [0.96, 0.55, 9.2], [5.17, 0.55, 9.2], [3.06, 2.87, 10.35], [2.11, 1.22, 10.35], [4.02, 1.22, 10.35], [0.0, 3.54, 11.01], [3.06, 0.17, 11.42], [4.45, 2.57, 11.42], [1.68, 2.57, 11.42], [3.06, 3.37, 12.09], [1.68, 0.97, 12.09], [4.45, 0.97, 12.09], [0.0, 0.0, 12.54], [3.06, 0.67, 13.16], [4.01, 2.32, 13.16], [2.12, 2.32, 13.16], [0.0, 4.64, 14.31], [-0.95, 2.99, 14.31], [0.95, 2.99, 14.31], [0.0, 0.0, 14.93], [0.0, 1.94, 15.38], [1.38, 4.34, 15.38], [-1.38, 4.34, 15.38], [0.0, 5.14, 16.05], [-1.38, 2.74, 16.05], [1.38, 2.74, 16.05], [3.06, 1.77, 16.5], [0.0, 2.44, 17.12], [0.95, 4.09, 17.12], [-0.95, 4.09, 17.12], [0.0, 1.1, 18.27], [2.12, 4.76, 18.27], [-2.12, 4.76, 18.27], [3.06, 1.77, 18.89], [3.06, 3.71, 19.34], [1.38, 0.8, 19.34], [4.75, 0.8, 19.34], [0.0, 1.6, 20.01], [1.68, 4.51, 20.01], [-1.68, 4.51, 20.01], [0.0, 3.52, 20.46], [3.07, 4.22, 21.07], [0.95, 0.56, 21.08], [5.19, 0.55, 21.09], [3.07, 2.89, 22.21], [2.12, 1.23, 22.21], [4.03, 1.22, 22.24], [-0.0, 3.45, 22.86], [3.05, 0.08, 23.19], [4.38, 2.59, 23.33], [1.75, 2.58, 23.32], [3.06, 3.51, 23.92], [1.71, 0.93, 23.9], [4.37, 0.95, 23.97], [0.0, 0.12, 24.57], [3.05, 0.43, 24.92], [3.0, 2.09, 24.85], [2.61, 1.19, 26.33], [2.18, 1.17, 44.65], [0.14, 4.71, 44.05], [4.23, 1.18, 42.28], [2.18, 1.17, 40.46], [0.14, 4.71, 39.91], [2.18, 1.17, 38.23], [0.14, 4.71, 37.66], [4.22, 1.17, 35.87], [2.18, 1.17, 34.07], [0.14, 4.71, 33.51], [2.19, 1.17, 31.84], [0.13, 4.71, 31.26], [4.2, 1.19, 29.43], [2.13, 1.18, 27.61], [0.38, 4.38, 26.92], [-0.88, 2.94, 44.65], [0.14, 1.17, 44.05], [1.17, 2.95, 42.28], [-0.88, 2.94, 40.46], [0.14, 1.17, 39.91], [-0.88, 2.94, 38.23], [0.14, 1.17, 37.66], [1.16, 2.94, 35.87], [-0.88, 2.94, 34.07], [0.14, 1.17, 33.51], [-0.88, 2.93, 31.82], [0.14, 1.17, 31.25], [1.18, 2.93, 29.48], [-0.86, 2.94, 27.72], [-0.09, 1.13, 27.0], [2.18, 4.71, 44.65], [3.2, 2.94, 44.05], [-1.9, 4.72, 42.28], [2.18, 4.71, 40.46], [3.2, 2.94, 39.91], [2.18, 4.71, 38.23], [3.2, 2.94, 37.66], [-1.91, 4.71, 35.87], [2.18, 4.71, 34.07], [3.2, 2.94, 33.51], [2.18, 4.72, 31.81], [3.21, 2.94, 31.26], [-1.89, 4.71, 29.5], [2.19, 4.71, 27.92], [3.44, 3.44, 26.83]], "largest_force_eV_per_A": 0.043}, "notes_on_the_results": {"warnings": ["The joined cell has rearranged, moving an atom of B in B₆As by 1.8 Å, and another search could end elsewhere.", "The crystals have begun to react or mix, and the values include that. These atoms have lost at least half of their shortest bonds to their own crystal, and are bonded to the other: 1 B of B₆As (from B to N)."]}, "run_times": ["structure search with the learned potential PET-MAD and D3 (115 atoms): 376 s on 16 vCPUs (AMD EPYC).", "r²SCAN+rVV10 potentials and edges of a bulk crystal in our DFT code, 2 runs (5 to 14 atoms): 6 s each on 16 vCPUs (AMD EPYC).", "HSE06 band edges of a bulk crystal in our DFT code, 2 runs (5 to 14 atoms): 7 to 9 s each on 16 vCPUs (AMD EPYC, Intel Xeon).", "r²SCAN+rVV10 relaxation of a slab in our DFT code, 3 runs (45 to 115 atoms): 63 to 314 s each on 16 vCPUs (AMD EPYC).", "r²SCAN+rVV10 single point of a slab in our DFT code, 3 runs (45 to 115 atoms): 28 to 99 s each on 16 vCPUs (AMD EPYC)."]}